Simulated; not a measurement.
{"material": "R3m GeTe(11-20) on I4₁/amd ZrSiO₄(100)", "family": "junctions of semiconductors and insulators", "design": {"substrate": "ZrSiO4", "film": "GeTe", "fit": 1}, "method": "One abrupt interface between two stoichiometric slabs in vacuum, at 0 K, with the film strained to the substrate. Indices are on the axes of each space group's standard setting. Each crystal was relaxed beforehand in r²SCAN+rVV10 in VASP. The learned potential PET-MAD ranked its faces and endings, and with D3 chose the arrangement, and but for magnetic metals and some other magnets set the film's thinning and inner displacements and each slab's far face, which DFT holds as they are. r²SCAN+rVV10 in our DFT code (PAW, 480 eV, dipole correction) relaxed up to 6 Å on each side of the interface, and the same atoms of each slab alone, for up to three pairs of endings. The values are those of the pair with the highest work of separation less the cost of its two cuts, which is the potential's less what the bare slabs gain in DFT. Band edges are those of the unstrained bulk crystals in HSE06, plus any spin–orbit shift, lined up by the atoms' potentials in each slab's middle, and followed to the interface along any field there. The spin–orbit shifts of GeTe are HSE06's own, on that build. They're how far the whole zone's edges move, against the mean potential, when the coupling is turned on. The spin–orbit shifts of ZrSiO₄ are from r²SCAN in VASP.", "check_against_measurements": {"summary": "The valence offsets were compared with published measurements on 103 pairs, whatever face was measured, and the conduction offsets on 40, many of them derived from measured gaps. They were 0.91 and 0.93 eV off (root mean square). Half of the valence offsets were within 0.38 eV, but 19 missed by over 1 eV, and the worst by 3.9 eV. Sorted afterwards, those with a face that is said to be made neutral by a partly filled plane, or with a warning of a field, did no better than predicting no change, and those with a gap of over 6 eV were about 1.2 eV off. The work and the dipole are unchecked. About a fifth of the library was added after this comparison: most of its magnets, ordered alloys and semimetals, every crystal of over 24 atoms, and those with Pr, Nd or a noble gas.", "properties": {"valence offset": {"bar": "missed, with a mean error in a change of 0.92 eV, against a bar of 0.35 and 1.76 for predicting no change", "least_change_taken_as_resolved": "0.95 eV"}, "conduction offset": {"bar": "missed, with a mean error in a change of 0.70 eV, against a bar of 0.35 and 1.42 for predicting no change", "least_change_taken_as_resolved": "0.95 eV"}}}, "known_limit": "Our DFT code often warns that a k-mesh, which is shifted off Γ, lacks the crystal's symmetry. For 107 bulk crystals with that warning, the HSE06 gaps were within 0.1 eV of VASP's. Its effect on the slabs is untested.", "warnings": ["Nothing tests how far the two crystals would react in time, or whether this interface could be grown. Other faces, endings or oxygen contents can give very different values."], "caution": "Some of these results are doubtful; see the notes after them.", "substrate": {"formula": "ZrSiO4", "space_group": "I4_1/amd", "lattice_lengths_A": [6.605, 6.605, 5.99], "face": "(100)", "cells_in_the_ending": 1, "outer_planes_before_relaxing": "O₂, Zr₂Si₂O₄ at 1.2 Å, O₂ at 2.4 Å", "on_the_relaxed_bare_face": "each element's outermost atom lies at a depth of 0.0 Å for O, 1.1 Å for Si and 1.2 Å for Zr", "hse06_gap_eV": 6.49, "r2scan_rvv10_gap_without_spin_orbit_coupling_eV": 5.27, "spin_orbit_coupling_included": true, "bare_ionisation_energy_eV": 9.01, "bare_electron_affinity_eV": 2.52}, "film": {"formula": "GeTe", "space_group": "R3m", "lattice_lengths_A": [4.177, 4.177, 10.751], "face": "(11-20)", "cells_in_the_ending": 1, "outer_planes_before_relaxing": "GeTe, GeTe at 2.1 Å", "on_the_relaxed_bare_face": "each element's outermost atom lies at a depth of 0.0 Å for Te and 0.3 Å for Ge", "note": "The lattice lengths are the unstrained crystal's, and the bare levels the strained film's.", "hse06_gap_eV": 0.6, "r2scan_rvv10_gap_without_spin_orbit_coupling_eV": 0.55, "spin_orbit_coupling_included": true, "bare_ionisation_energy_eV": 4.66, "bare_electron_affinity_eV": 4.06}, "fit": "3 cells of GeTe(11-20) on 2 of ZrSiO₄(100), with [2-201] along [001], in 79.1 Å² and 210 atoms; the film is strained by +3.5% and −1.7% in the plane and −1.0% along its normal", "values": {"valence_offset_eV": 4.47, "conduction_offset_eV": -1.41, "work_of_separation_J_per_m2": 0.7, "shortest_distance_across_A": 2.03, "interface_dipole_eV": 0.12, "alignment": "straddling (type I), with the lower conduction edge in GeTe and the higher valence edge in GeTe"}, "standard_errors": {}, "definitions": {"valence_offset_eV": "The film's valence edge less the substrate's.", "conduction_offset_eV": "The film's conduction edge less the substrate's.", "work_of_separation_J_per_m2": "The energy to part the interface into two relaxed slabs, with the film still strained.", "shortest_distance_across_A": "The shortest distance between an atom of the substrate and one of the film.", "interface_dipole_eV": "How far joining raises the film's levels against the substrate's, from where a common vacuum level puts them."}, "search": ["the learned potential PET-MAD, with D3's dispersion, relaxed 32 placings, and has a work of separation of 0.81 J/m² for this one", "ZrSiO₄ ends, before relaxing and in one cell of its face, in O₂, Zr₂Si₂O₄ at 1.2 Å, O₂ at 2.4 Å", "GeTe ends, before relaxing and in one cell of its face, in GeTe, GeTe at 2.1 Å"], "other_endings": [], "bonding": "shortest distance across 2.03 Å (Ge–O, the film's atom first); contacts within 1.17 times their covalent radii and 0.7 Å of both atoms' shortest: Ge–O 2.5 per nm² at 2.03–2.05 Å, Te–Zr 5.1 per nm² at 3.15–3.53 Å", "structure": {"cell_A": [[5.99, 0.0, 0.0], [0.0, 13.211, 0.0], [0.0, 0.0, 56.0]], "symbols": "O O Zr Zr Si Si O O O O O O O O Zr Zr Si Si O O O O O O O O Zr Zr Si Si O O O O O O O O Zr Zr Si Si O O O O O O O O Zr Zr Si Si O O O O O O O O Zr Zr Si Si O O O O O O O O Zr Zr Si Si O O O O O O O O Zr Zr Si Si O O O O O O O O Zr Zr Si Si O O O O O O O O Zr Zr Si Si O O O O O O O O Zr Zr Si Si O O O O O O O O Zr Zr Si Si O O O O O O Ge Te Ge Te Ge Te Ge Te Ge Te Ge Te Ge Te Ge Te Ge Te Ge Te Ge Te Ge Te Ge Te Ge Te Ge Te Ge Te Ge Te Ge Te Ge Te Ge Te Ge Te Ge Te Ge Te Ge Te Ge Te Ge Te Ge Te Ge Te Ge Te Ge Te Ge Te Ge Te Ge Te", "substrate_atoms": 144, "positions_from_the_learned_potential_A": [[4.75, 3.3, 7.27], [5.73, 13.21, 7.27], [1.43, 13.21, 8.49], [3.07, 3.3, 8.49], [5.96, 3.3, 8.33], [4.52, 13.21, 8.33], [1.11, 2.11, 8.32], [3.39, 1.19, 8.32], [1.11, 4.49, 8.32], [3.39, 5.41, 8.31], [5.5, 13.21, 9.68], [4.98, 3.3, 9.68], [1.9, 13.21, 10.53], [2.59, 3.3, 10.53], [4.51, 3.3, 11.74], [5.97, 13.21, 11.74], [2.99, 13.21, 11.75], [1.51, 3.3, 11.75], [4.06, 5.38, 11.75], [0.44, 4.52, 11.75], [4.06, 1.22, 11.75], [0.44, 2.08, 11.75], [2.57, 3.3, 12.96], [1.92, 0.0, 12.96], [4.92, 3.3, 13.83], [5.57, 0.0, 13.83], [1.5, 0.0, 15.05], [2.99, 3.3, 15.05], [0.0, 3.3, 15.05], [4.49, 0.0, 15.05], [1.07, 2.08, 15.05], [3.42, 1.22, 15.05], [1.07, 4.52, 15.05], [3.42, 5.39, 15.05], [5.57, 0.0, 16.27], [4.92, 3.3, 16.27], [1.92, 0.0, 17.13], [2.57, 3.3, 17.13], [4.49, 3.3, 18.35], [0.0, 0.0, 18.35], [2.99, 0.0, 18.35], [1.5, 3.3, 18.35], [4.07, 5.39, 18.35], [0.42, 4.52, 18.35], [4.07, 1.22, 18.35], [0.42, 2.08, 18.35], [2.57, 3.3, 19.57], [1.92, 0.0, 19.57], [4.92, 3.3, 20.44], [5.57, 0.0, 20.44], [1.5, 0.0, 21.62], [2.99, 3.29, 21.61], [5.99, 3.3, 21.64], [4.49, 13.21, 21.65], [1.07, 2.08, 21.65], [3.42, 1.21, 21.65], [1.06, 4.53, 21.68], [3.43, 5.39, 21.68], [5.56, 0.02, 22.89], [4.91, 3.26, 22.87], [1.91, 0.0, 23.75], [2.58, 3.21, 23.73], [4.47, 3.33, 24.9], [0.0, 0.01, 24.93], [3.0, 13.21, 24.96], [1.49, 3.31, 24.92], [4.08, 5.4, 24.76], [0.42, 4.52, 24.74], [4.05, 1.23, 24.99], [0.39, 2.12, 25.06], [2.54, 3.49, 26.15], [1.93, 6.39, 26.17], [4.75, 9.91, 7.27], [5.73, 6.6, 7.27], [1.43, 6.6, 8.49], [3.07, 9.91, 8.49], [5.96, 9.91, 8.33], [4.52, 6.6, 8.33], [1.11, 8.72, 8.32], [3.39, 7.79, 8.32], [1.11, 11.1, 8.32], [3.39, 12.02, 8.31], [5.5, 6.6, 9.68], [4.98, 9.91, 9.68], [1.9, 6.6, 10.53], [2.59, 9.91, 10.53], [4.51, 9.91, 11.74], [5.97, 6.61, 11.74], [2.99, 6.6, 11.75], [1.51, 9.91, 11.75], [4.06, 11.99, 11.75], [0.44, 11.13, 11.75], [4.06, 7.83, 11.75], [0.44, 8.69, 11.75], [2.57, 9.91, 12.96], [1.92, 6.61, 12.96], [4.92, 9.91, 13.83], [5.57, 6.61, 13.83], [1.5, 6.61, 15.05], [2.99, 9.91, 15.05], [0.0, 9.91, 15.05], [4.49, 6.61, 15.05], [1.07, 8.69, 15.05], [3.42, 7.82, 15.05], [1.07, 11.13, 15.05], [3.42, 11.99, 15.05], [5.57, 6.61, 16.27], [4.92, 9.91, 16.27], [1.92, 6.61, 17.13], [2.57, 9.91, 17.13], [4.49, 9.91, 18.35], [0.0, 6.61, 18.35], [2.99, 6.61, 18.35], [1.5, 9.91, 18.35], [4.07, 11.99, 18.35], [0.42, 11.13, 18.35], [4.07, 7.82, 18.35], [0.42, 8.69, 18.35], [2.57, 9.91, 19.57], [1.92, 6.61, 19.57], [4.92, 9.91, 20.44], [5.57, 6.61, 20.44], [1.5, 6.61, 21.61], [2.99, 9.91, 21.62], [5.99, 9.91, 21.65], [4.49, 6.61, 21.64], [1.07, 8.7, 21.65], [3.42, 7.83, 21.65], [1.06, 11.13, 21.68], [3.43, 11.99, 21.68], [5.57, 6.66, 22.86], [4.92, 9.89, 22.89], [1.91, 6.69, 23.73], [2.58, 9.9, 23.75], [4.49, 9.9, 24.93], [0.01, 6.57, 24.87], [2.99, 6.59, 24.94], [1.49, 9.91, 24.96], [4.09, 12.0, 24.97], [0.39, 11.1, 24.99], [4.08, 7.79, 25.07], [0.45, 8.67, 24.98], [2.6, 9.99, 26.16], [1.9, 13.17, 26.16], [2.33, 0.55, 48.44], [5.02, 0.55, 48.73], [5.17, 11.7, 46.86], [2.05, 11.52, 46.66], [2.33, 0.8, 44.42], [5.06, 0.56, 44.51], [5.21, 11.9, 42.44], [2.06, 11.58, 42.45], [2.22, 0.89, 40.38], [5.06, 0.57, 40.38], [5.21, 11.9, 38.31], [2.06, 11.58, 38.31], [2.22, 0.89, 36.24], [5.06, 0.57, 36.24], [5.21, 11.9, 34.17], [2.06, 11.58, 34.17], [2.23, 0.89, 32.07], [5.06, 0.59, 32.07], [5.14, 11.7, 29.9], [2.27, 11.5, 29.88], [1.99, 0.53, 28.08], [5.24, 0.47, 27.96], [2.33, 4.96, 48.44], [5.02, 4.95, 48.73], [5.17, 2.89, 46.86], [2.05, 2.71, 46.66], [2.33, 5.2, 44.42], [5.06, 4.96, 44.51], [5.21, 3.09, 42.44], [2.06, 2.77, 42.45], [2.22, 5.29, 40.38], [5.06, 4.98, 40.38], [5.21, 3.09, 38.31], [2.06, 2.77, 38.31], [2.22, 5.29, 36.24], [5.06, 4.98, 36.24], [5.21, 3.09, 34.17], [2.06, 2.77, 34.17], [2.21, 5.16, 32.03], [5.06, 4.98, 32.08], [5.27, 3.02, 30.0], [2.08, 2.89, 30.08], [2.25, 4.94, 27.64], [5.16, 4.82, 27.7], [2.33, 9.36, 48.44], [5.02, 9.35, 48.73], [5.17, 7.29, 46.86], [2.05, 7.11, 46.66], [2.33, 9.6, 44.42], [5.06, 9.37, 44.51], [5.21, 7.49, 42.44], [2.06, 7.18, 42.45], [2.22, 9.69, 40.38], [5.06, 9.38, 40.38], [5.21, 7.49, 38.31], [2.06, 7.18, 38.31], [2.22, 9.69, 36.24], [5.06, 9.38, 36.24], [5.21, 7.49, 34.17], [2.06, 7.18, 34.17], [2.27, 9.48, 32.08], [5.12, 9.32, 32.06], [5.3, 7.36, 30.0], [2.08, 7.08, 30.04], [2.48, 9.36, 28.06], [5.26, 9.43, 27.99]], "relaxed_positions_A": [[4.75, 3.3, 7.27], [5.73, 13.21, 7.27], [1.43, 13.21, 8.49], [3.07, 3.3, 8.49], [5.96, 3.3, 8.33], [4.52, 13.21, 8.33], [1.11, 2.11, 8.32], [3.39, 1.19, 8.32], [1.11, 4.49, 8.32], [3.39, 5.41, 8.31], [5.5, 13.21, 9.68], [4.98, 3.3, 9.68], [1.9, 13.21, 10.53], [2.59, 3.3, 10.53], [4.51, 3.3, 11.74], [5.97, 13.21, 11.74], [2.99, 13.21, 11.75], [1.51, 3.3, 11.75], [4.06, 5.38, 11.75], [0.44, 4.52, 11.75], [4.06, 1.22, 11.75], [0.44, 2.08, 11.75], [2.57, 3.3, 12.96], [1.92, 0.0, 12.96], [4.92, 3.3, 13.83], [5.57, 0.0, 13.83], [1.5, 0.0, 15.05], [2.99, 3.3, 15.05], [0.0, 3.3, 15.05], [4.49, 0.0, 15.05], [1.07, 2.08, 15.05], [3.42, 1.22, 15.05], [1.07, 4.52, 15.05], [3.42, 5.39, 15.05], [5.57, 0.0, 16.27], [4.92, 3.3, 16.27], [1.92, 0.0, 17.13], [2.57, 3.3, 17.13], [4.49, 3.3, 18.35], [0.0, 0.0, 18.35], [2.99, 0.0, 18.35], [1.5, 3.3, 18.35], [4.07, 5.39, 18.35], [0.42, 4.52, 18.35], [4.07, 1.22, 18.35], [0.42, 2.08, 18.35], [2.57, 3.3, 19.57], [1.92, 0.0, 19.57], [4.92, 3.3, 20.44], [5.57, 0.0, 20.44], [1.5, 0.0, 21.65], [2.99, 3.3, 21.65], [5.98, 3.3, 21.66], [4.49, 13.21, 21.65], [1.06, 2.08, 21.65], [3.42, 1.21, 21.65], [1.06, 4.52, 21.65], [3.42, 5.39, 21.66], [5.57, 0.0, 22.88], [4.9, 3.3, 22.87], [1.92, -0.02, 23.74], [2.54, 3.26, 23.7], [4.44, 3.32, 24.95], [0.0, 0.01, 24.95], [3.0, 13.2, 24.96], [1.52, 3.29, 24.98], [4.06, 5.41, 24.86], [0.43, 4.51, 24.87], [4.08, 1.21, 24.91], [0.39, 2.11, 25.06], [2.65, 3.3, 26.12], [1.84, 6.56, 26.14], [4.75, 9.91, 7.27], [5.73, 6.6, 7.27], [1.43, 6.6, 8.49], [3.07, 9.91, 8.49], [5.96, 9.91, 8.33], [4.52, 6.6, 8.33], [1.11, 8.72, 8.32], [3.39, 7.79, 8.32], [1.11, 11.1, 8.32], [3.39, 12.02, 8.31], [5.5, 6.6, 9.68], [4.98, 9.91, 9.68], [1.9, 6.6, 10.53], [2.59, 9.91, 10.53], [4.51, 9.91, 11.74], [5.97, 6.61, 11.74], [2.99, 6.6, 11.75], [1.51, 9.91, 11.75], [4.06, 11.99, 11.75], [0.44, 11.13, 11.75], [4.06, 7.83, 11.75], [0.44, 8.69, 11.75], [2.57, 9.91, 12.96], [1.92, 6.61, 12.96], [4.92, 9.91, 13.83], [5.57, 6.61, 13.83], [1.5, 6.61, 15.05], [2.99, 9.91, 15.05], [0.0, 9.91, 15.05], [4.49, 6.61, 15.05], [1.07, 8.69, 15.05], [3.42, 7.82, 15.05], [1.07, 11.13, 15.05], [3.42, 11.99, 15.05], [5.57, 6.61, 16.27], [4.92, 9.91, 16.27], [1.92, 6.61, 17.13], [2.57, 9.91, 17.13], [4.49, 9.91, 18.35], [0.0, 6.61, 18.35], [2.99, 6.61, 18.35], [1.5, 9.91, 18.35], [4.07, 11.99, 18.35], [0.42, 11.13, 18.35], [4.07, 7.82, 18.35], [0.42, 8.69, 18.35], [2.57, 9.91, 19.57], [1.92, 6.61, 19.57], [4.92, 9.91, 20.44], [5.57, 6.61, 20.44], [1.5, 6.6, 21.65], [2.99, 9.91, 21.65], [5.99, 9.91, 21.66], [4.5, 6.61, 21.66], [1.07, 8.69, 21.65], [3.43, 7.83, 21.65], [1.07, 11.13, 21.66], [3.42, 11.99, 21.66], [5.58, 6.62, 22.87], [4.91, 9.9, 22.88], [1.94, 6.66, 23.72], [2.57, 9.91, 23.75], [4.48, 9.89, 24.95], [0.04, 6.58, 24.92], [2.97, 6.61, 24.98], [1.49, 9.91, 24.97], [4.08, 11.99, 24.98], [0.39, 11.12, 25.01], [4.08, 7.8, 25.05], [0.43, 8.69, 24.94], [2.6, 9.96, 26.16], [1.89, 13.22, 26.15], [2.43, 0.56, 48.44], [5.12, 0.55, 48.73], [5.27, 11.7, 46.86], [2.16, 11.52, 46.66], [2.43, 0.81, 44.42], [5.16, 0.57, 44.51], [5.32, 11.9, 42.45], [2.17, 11.59, 42.45], [2.32, 0.9, 40.38], [5.16, 0.58, 40.38], [5.32, 11.9, 38.31], [2.17, 11.59, 38.31], [2.32, 0.9, 36.24], [5.16, 0.58, 36.24], [5.32, 11.9, 34.17], [2.17, 11.59, 34.17], [2.35, 0.88, 32.15], [5.15, 0.58, 32.08], [5.24, 11.75, 29.92], [2.2, 11.5, 29.96], [2.11, 0.54, 28.12], [5.18, 0.5, 27.96], [2.43, 4.97, 48.44], [5.12, 4.96, 48.73], [5.27, 2.9, 46.86], [2.16, 2.72, 46.66], [2.43, 5.21, 44.42], [5.16, 4.97, 44.51], [5.32, 3.1, 42.45], [2.17, 2.78, 42.45], [2.32, 5.3, 40.38], [5.16, 4.98, 40.38], [5.32, 3.1, 38.31], [2.17, 2.78, 38.31], [2.32, 5.3, 36.24], [5.16, 4.98, 36.24], [5.32, 3.1, 34.17], [2.17, 2.78, 34.17], [2.31, 5.2, 32.14], [5.17, 4.98, 32.1], [5.32, 3.04, 30.02], [2.13, 2.83, 30.05], [2.29, 5.02, 28.1], [5.1, 4.89, 27.87], [2.43, 9.37, 48.44], [5.12, 9.36, 48.73], [5.27, 7.3, 46.86], [2.16, 7.12, 46.66], [2.43, 9.61, 44.42], [5.16, 9.38, 44.51], [5.32, 7.5, 42.45], [2.17, 7.19, 42.45], [2.32, 9.7, 40.38], [5.16, 9.39, 40.38], [5.32, 7.5, 38.31], [2.17, 7.19, 38.31], [2.32, 9.7, 36.24], [5.16, 9.39, 36.24], [5.32, 7.5, 34.17], [2.17, 7.19, 34.17], [2.32, 9.63, 32.18], [5.19, 9.35, 32.08], [5.29, 7.35, 30.03], [2.17, 7.04, 30.06], [2.45, 9.36, 28.09], [5.21, 9.42, 28.01]], "largest_force_eV_per_A": 0.035}, "notes_on_the_results": {"warnings": ["The comparison with measurements had no search of the whole zone, and took every spin–orbit shift from r²SCAN, so it doesn't test how the edges of GeTe are found here."]}, "run_times": ["structure search with the learned potential PET-MAD and D3 (210 atoms): 812 s on 16 vCPUs (AMD EPYC).", "r²SCAN+rVV10 potentials and edges of a bulk crystal in our DFT code, 2 runs (2 to 12 atoms): 5 to 11 s each on 16 vCPUs (AMD EPYC).", "HSE06 band edges of a bulk crystal in our DFT code, 2 runs (2 to 12 atoms): 9 to 11 s each on 16 vCPUs (AMD EPYC).", "r²SCAN+rVV10 relaxation of a slab in our DFT code, 3 runs (66 to 210 atoms): 124 to 2,003 s each on 16 vCPUs (Intel Xeon).", "r²SCAN+rVV10 single point of a slab in our DFT code, 3 runs (66 to 210 atoms): 64 to 383 s each on 16 vCPUs (AMD EPYC, Intel Xeon).", "HSE06 band edges of ZrSiO₄, at listed points and over the zone, in our DFT code (12 atoms): 19 s on 16 vCPUs (AMD EPYC).", "HSE06 band edges of GeTe, at listed points and over the zone, in our DFT code (2 atoms): 11 s on 16 vCPUs (AMD EPYC).", "HSE06 band edges of GeTe over the zone, without and with spin–orbit coupling, each started from r²SCAN, in our DFT code (2 atoms): 110 s on 16 vCPUs (Intel Xeon)."]}